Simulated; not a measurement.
{"material": "P-6m2 NbN(10-10) on Pnma GdGaO₃(100)", "family": "metals on semiconductors and insulators", "design": {"substrate": "GdGaO3", "film": "NbN P-6m2", "fit": 1}, "method": "One abrupt interface between two stoichiometric slabs in vacuum, at 0 K, with the film strained to the substrate. Indices are on the axes of each space group's standard setting. Each crystal was relaxed beforehand in r²SCAN+rVV10 in VASP. The learned potential PET-MAD ranked its faces and endings, and with D3 chose the arrangement, and but for magnetic metals and some other magnets set the film's thinning and inner displacements and each slab's far face, which DFT holds as they are. r²SCAN+rVV10 in our DFT code (PAW, 480 eV, dipole correction) relaxed up to 6 Å on each side of the interface, and the same atoms of each slab alone, for up to three pairs of endings. The values are those of the pair with the highest work of separation less the cost of its two cuts, which is the potential's less what the bare slabs gain in DFT. Band edges are those of the unstrained bulk crystals in HSE06, plus any spin–orbit shift from r²SCAN in VASP, lined up by the atoms' potentials in each slab's middle, and followed to the interface along any field there.", "check_against_measurements": {"summary": "The barriers were compared with published measurements on 249 pairs, whatever face was measured and with a pair's two barriers related by its measured gap, and were 0.45 eV off for electrons and 0.53 for holes (root mean square), with the largest misses on wide gaps. Their differences between two substrates under one metal beat predicting none, though for electrons only narrowly without the gaps of over 5 eV, but those between two metals on one substrate didn't: they were 0.44 eV off against 0.38, though 70% of those measured at 0.2 eV or more had the right sign. The works were compared with those of 62 pairs, mostly from liquid drops on ceramics or glass and then raised by 28% (the median by which the solid metals' calculated surface energies exceed their liquids' measured surface tensions), and were 0.76 J/m² too high on average, most of all on nitrides, SiC and diamond, and their differences were worse than predicting none (1.04 against 0.54 J/m²). The dipole is unchecked. Where two metals' barriers were calculated to differ by 0.65 eV or more, the measured difference was typically a third of that, so a ranking of metals is the calculation's, and may not hold in real contacts. The 25 electron barriers that were calculated at 0.6 eV or less, with 1.5 eV or more for holes, were 0.5 eV too low on average. About a fifth of the library was added after this comparison: most of its magnets, ordered alloys and semimetals, every crystal of over 24 atoms, and those with Pr, Nd or a noble gas. Eleven electron barriers with those metals, seven of them Cr's, were then 0.77 eV off, or 0.43 without Cr on BN, which was 2.2 eV too low. Three more were stopped unfinished.", "properties": {"electron barrier": {"bar": "missed, with an error in a change of substrate of 0.63 eV, against a bar of 0.40 and 1.31 for predicting no change", "least_change_taken_as_resolved": "0.65 eV"}, "hole barrier": {"bar": "missed, with an error in a change of substrate of 0.80 eV, against a bar of 0.40 and 1.71 for predicting no change", "least_change_taken_as_resolved": "0.8 eV"}}, "failed": {"a barrier's change between two metals on one substrate": "an error of 0.44 eV, against a bar of 0.40 and 0.38 for predicting no change", "work of separation": "an error in a change of 1.04 J/m², against a bar of 0.45 and 0.54 for predicting no change"}}, "warnings": ["The 4f electrons of Gd are held in the core, as for a trivalent atom, by pslibrary's PAW files with an added f projector that was set by agreement with VASP.", "Nothing tests how far the two crystals would react in time, or whether this interface could be grown. Other faces, endings or oxygen contents can give very different values."], "caution": "Some of these results are doubtful; see the notes after them.", "substrate": {"formula": "GdGaO3", "space_group": "Pnma", "lattice_lengths_A": [5.528, 7.578, 5.285], "face": "(100)", "cells_in_the_ending": 1, "outer_planes_before_relaxing": "O₂, GdO at 0.8 Å, Ga₂O at 1.2 Å, Gd at 1.5 Å", "on_the_relaxed_bare_face": "each element's outermost atom lies at a depth of 0.0 Å for O, 0.6 Å for Gd and 1.0 Å for Ga", "hse06_gap_eV": 5.82, "r2scan_rvv10_gap_without_spin_orbit_coupling_eV": 4.77, "spin_orbit_coupling_included": true, "bare_ionisation_energy_eV": 7.8, "bare_electron_affinity_eV": 1.98}, "film": {"formula": "NbN", "space_group": "P-6m2", "lattice_lengths_A": [2.948, 2.948, 2.873], "face": "(10-10)", "cells_in_the_ending": 1, "outer_planes_before_relaxing": "N, Nb at 0.9 Å, N at 2.6 Å", "on_the_relaxed_bare_face": "each element's outermost atom lies at a depth of 0.0 Å for N and 0.6 Å for Nb", "note": "The lattice lengths are the unstrained crystal's, and the bare levels the strained film's.", "bare_work_function_eV": 5.4}, "fit": "9 cells of NbN(10-10) on 2 of GdGaO₃(100), with [1-219] along [01-1], in 80.1 Å² and 230 atoms; the film is strained by +4.6% and +0.5% in the plane and −1.3% along its normal", "values": {"electron_barrier_eV": 2.7, "hole_barrier_eV": 3.13, "work_of_separation_J_per_m2": 1.79, "shortest_distance_across_A": 1.99, "interface_dipole_eV": 0.72}, "standard_errors": {}, "definitions": {"electron_barrier_eV": "The substrate's conduction edge less the Fermi level.", "hole_barrier_eV": "The Fermi level less the substrate's valence edge.", "work_of_separation_J_per_m2": "The energy to part the interface into two relaxed slabs, with the film still strained.", "shortest_distance_across_A": "The shortest distance between an atom of the substrate and one of the film.", "interface_dipole_eV": "How far joining raises the film's levels against the substrate's, from where a common vacuum level puts them."}, "search": ["the learned potential PET-MAD, with D3's dispersion, relaxed 32 placings, and has a work of separation of 1.92 J/m² for this one", "GdGaO₃ ends, before relaxing and in one cell of its face, in O₂, GdO at 0.8 Å, Ga₂O at 1.2 Å, Gd at 1.5 Å", "NbN ends, before relaxing and in one cell of its face, in N, Nb at 0.9 Å, N at 2.6 Å", "the potential has no spin, and was given Y in place of Gd"], "other_endings": [], "bonding": "shortest distance across 1.99 Å (N–Ga, the film's atom first); contacts within 1.17 times their covalent radii and 0.7 Å of both atoms' shortest: N–Ga 3.7 per nm² at 1.99–2.01 Å, Nb–O 8.7 per nm² at 2.05–2.42 Å, N–Gd 5.0 per nm² at 2.45–2.75 Å", "structure": {"cell_A": [[5.285, 7.578, 0.0], [-5.285, 7.578, 0.0], [0.0, 0.0, 44.8]], "symbols": "O O Gd O Ga Ga O Gd O O O O Gd O Ga Ga O Gd O O O O Gd O Ga Ga O Gd O O O O Gd O Ga Ga O Gd O O O O Gd O Ga Ga O Gd O O O O Gd O Ga Ga O Gd O O O O Gd O Ga Ga O Gd O O O O Gd O Ga Ga O Gd O O O O Gd O Ga Ga O Gd O O O O Gd O Ga Ga O Gd O O O O Gd O Ga Ga O Gd O O O O Gd O Ga Ga O Gd O O O O Gd O Ga Ga O Gd O O O O Gd O Ga Ga O Gd O O Nb N Nb N Nb N Nb N Nb N Nb N Nb N Nb N Nb N Nb N Nb N Nb N Nb N Nb N Nb N Nb N Nb N Nb N Nb N Nb N Nb N Nb N Nb N Nb N Nb N Nb N Nb N Nb N Nb N Nb N Nb N Nb N Nb N Nb N Nb N Nb N Nb N Nb N Nb N Nb N Nb N Nb N Nb N Nb N Nb N", "substrate_atoms": 140, "positions_from_the_learned_potential_A": [[-1.74, 11.22, 7.22], [-1.73, 7.73, 7.22], [2.8, 5.69, 7.85], [0.56, 1.9, 7.83], [5.17, 7.71, 8.19], [-0.12, 3.66, 8.19], [-0.32, 13.26, 8.18], [-2.59, 9.48, 8.31], [1.57, 4.18, 9.15], [1.57, 7.18, 9.15], [-1.01, 10.97, 9.85], [-1.01, 7.97, 9.86], [0.15, 5.68, 10.47], [-3.21, 9.47, 10.62], [-2.65, 7.6, 10.82], [-2.65, 11.35, 10.82], [3.18, 5.68, 10.95], [-0.08, 9.47, 11.23], [1.07, 4.2, 11.96], [1.07, 7.16, 11.96], [-1.6, 10.98, 12.49], [-1.6, 7.97, 12.49], [2.55, 5.68, 13.25], [0.53, 1.89, 13.43], [0.0, 0.0, 13.6], [-0.0, 3.79, 13.6], [-0.53, 13.26, 13.77], [-2.55, 9.47, 13.95], [1.6, 4.18, 14.7], [1.6, 7.19, 14.7], [-1.05, 10.98, 15.26], [-1.05, 7.97, 15.26], [0.09, 5.68, 16.02], [-3.17, 9.47, 16.2], [-2.64, 7.58, 16.36], [2.64, 3.79, 16.36], [3.17, 5.68, 16.53], [-0.09, 9.47, 16.71], [1.05, 4.18, 17.47], [1.05, 7.19, 17.47], [-1.6, 10.98, 18.02], [-1.6, 7.97, 18.02], [2.55, 5.68, 18.78], [0.53, 1.89, 18.96], [0.0, 0.0, 19.13], [-0.0, 3.79, 19.13], [-0.53, 13.26, 19.29], [-2.55, 9.47, 19.48], [1.6, 4.18, 20.23], [1.6, 7.19, 20.23], [-1.1, 10.93, 20.7], [-1.09, 7.99, 20.74], [0.08, 5.78, 21.6], [-3.25, 9.52, 21.87], [-2.67, 7.52, 21.93], [2.64, 3.83, 21.88], [3.22, 5.69, 22.1], [-0.08, 9.48, 22.11], [1.03, 4.38, 23.19], [1.14, 7.41, 22.91], [-1.35, 10.91, 23.32], [-1.43, 7.97, 23.37], [2.67, 5.86, 24.36], [0.45, 2.05, 24.58], [-5.15, 7.67, 24.87], [-0.21, 3.83, 24.65], [-0.2, 13.3, 25.05], [-2.66, 9.55, 24.55], [-2.36, 11.6, 25.45], [1.12, 6.98, 25.37], [-1.74, 3.64, 7.22], [3.55, 7.73, 7.22], [-2.48, 5.69, 7.85], [0.56, 9.47, 7.83], [-0.12, 7.71, 8.19], [-0.12, 11.24, 8.19], [-0.32, 5.68, 8.18], [2.69, 9.48, 8.31], [1.57, 11.76, 9.15], [-3.72, 7.18, 9.15], [-1.01, 3.39, 9.85], [4.28, 7.97, 9.86], [0.15, 13.26, 10.47], [2.08, 9.47, 10.62], [2.63, 7.6, 10.82], [2.63, 11.35, 10.82], [-2.1, 5.68, 10.95], [-0.08, 1.89, 11.23], [1.07, 11.78, 11.96], [-4.22, 7.16, 11.96], [-1.6, 3.4, 12.49], [3.69, 7.97, 12.49], [-2.73, 5.68, 13.25], [0.53, 9.47, 13.43], [-0.0, 7.58, 13.6], [0.0, 11.37, 13.6], [-0.53, 5.68, 13.77], [2.73, 9.47, 13.95], [1.6, 11.76, 14.7], [-3.69, 7.19, 14.7], [-1.05, 3.4, 15.26], [4.24, 7.97, 15.26], [0.09, 13.26, 16.02], [2.12, 9.47, 16.2], [2.64, 7.58, 16.36], [2.64, 11.37, 16.36], [-2.12, 5.68, 16.53], [-0.09, 1.89, 16.71], [1.05, 11.76, 17.47], [-4.24, 7.19, 17.47], [-1.6, 3.4, 18.02], [3.69, 7.97, 18.02], [-2.73, 5.68, 18.78], [0.53, 9.47, 18.96], [-0.0, 7.58, 19.13], [0.0, 11.37, 19.13], [-0.53, 5.68, 19.29], [2.73, 9.47, 19.48], [1.6, 11.76, 20.23], [-3.69, 7.19, 20.23], [-1.01, 3.37, 20.8], [4.23, 7.96, 20.82], [0.12, 13.22, 21.52], [2.18, 9.46, 21.72], [2.63, 7.53, 21.79], [-2.6, 3.8, 21.89], [-2.08, 5.67, 22.15], [-0.21, 1.83, 22.33], [1.04, 11.68, 22.81], [-4.32, 7.21, 22.96], [-1.66, 3.21, 23.55], [3.76, 7.89, 23.9], [-3.21, 5.38, 24.4], [-0.47, 9.29, 25.32], [-0.68, 7.28, 24.97], [-0.43, 11.34, 25.03], [-1.13, 5.38, 25.12], [2.1, 9.13, 24.72], [1.45, 11.06, 25.34], [-3.18, 7.48, 25.34], [1.66, 10.91, 37.58], [-0.4, 11.33, 36.84], [0.77, 12.17, 35.14], [-1.28, 12.59, 34.29], [1.66, 10.91, 32.61], [-0.4, 11.33, 31.78], [0.78, 12.18, 30.07], [-1.29, 12.61, 29.27], [-0.13, 13.42, 27.49], [-0.41, 11.35, 27.04], [3.42, 8.39, 37.58], [1.36, 8.8, 36.84], [2.54, 9.65, 35.14], [0.48, 10.07, 34.29], [3.42, 8.38, 32.61], [1.36, 8.8, 31.78], [2.54, 9.64, 30.1], [0.49, 10.07, 29.28], [1.67, 10.95, 27.49], [1.5, 8.85, 27.03], [-0.1, 13.44, 37.58], [3.12, 6.28, 36.84], [4.3, 7.12, 35.14], [2.24, 7.54, 34.29], [-0.11, 13.43, 32.61], [3.13, 6.28, 31.78], [4.31, 7.11, 30.1], [2.24, 7.52, 29.3], [3.43, 8.36, 27.63], [3.13, 6.34, 26.91], [-0.69, 9.23, 37.58], [-2.75, 9.65, 36.84], [-1.58, 10.49, 35.14], [1.65, 3.33, 34.29], [-0.69, 9.22, 32.61], [-2.75, 9.64, 31.78], [-1.57, 10.48, 30.08], [1.65, 3.34, 29.26], [2.8, 4.16, 27.48], [-2.79, 9.61, 26.96], [1.07, 6.7, 37.58], [-0.99, 7.12, 36.84], [0.19, 7.96, 35.14], [-1.87, 8.38, 34.29], [1.07, 6.7, 32.61], [-0.99, 7.12, 31.78], [0.19, 7.96, 30.07], [-1.86, 8.39, 29.27], [-0.67, 9.24, 27.5], [-0.99, 7.19, 26.93], [2.83, 4.18, 37.58], [0.77, 4.59, 36.84], [1.95, 5.44, 35.14], [-0.11, 5.86, 34.29], [2.83, 4.17, 32.61], [0.78, 4.59, 31.78], [1.94, 5.43, 30.08], [-0.1, 5.84, 29.21], [1.11, 6.72, 27.45], [0.72, 4.47, 26.78], [-1.28, 5.02, 37.58], [-3.34, 5.44, 36.84], [-2.16, 6.28, 35.14], [-4.22, 6.7, 34.29], [-1.28, 5.01, 32.61], [-3.33, 5.43, 31.78], [-2.15, 6.27, 30.06], [-4.22, 6.7, 29.24], [-3.06, 7.53, 27.44], [-3.32, 5.44, 26.94], [0.48, 2.49, 37.58], [-1.58, 2.91, 36.84], [-0.4, 3.75, 35.14], [-2.46, 4.17, 34.29], [0.48, 2.49, 32.61], [-1.57, 2.91, 31.78], [-0.4, 3.75, 30.07], [-2.44, 4.17, 29.25], [-1.28, 5.03, 27.44], [-1.54, 2.84, 26.8], [-3.04, 7.54, 37.58], [0.19, 0.38, 36.84], [-3.92, 8.8, 35.14], [-0.7, 1.65, 34.29], [-3.04, 7.54, 32.61], [0.19, 0.38, 31.78], [-3.91, 8.8, 30.08], [-0.68, 1.66, 29.28], [0.46, 2.48, 27.53], [0.09, 0.38, 26.85]], "relaxed_positions_A": [[-1.74, 11.22, 7.22], [-1.73, 7.73, 7.22], [2.8, 5.69, 7.85], [0.56, 1.9, 7.83], [5.17, 7.71, 8.19], [-0.12, 3.66, 8.19], [-0.32, 13.26, 8.18], [-2.59, 9.48, 8.31], [1.57, 4.18, 9.15], [1.57, 7.18, 9.15], [-1.01, 10.97, 9.85], [-1.01, 7.97, 9.86], [0.15, 5.68, 10.47], [-3.21, 9.47, 10.62], [-2.65, 7.6, 10.82], [-2.65, 11.35, 10.82], [3.18, 5.68, 10.95], [-0.08, 9.47, 11.23], [1.07, 4.2, 11.96], [1.07, 7.16, 11.96], [-1.6, 10.98, 12.49], [-1.6, 7.97, 12.49], [2.55, 5.68, 13.25], [0.53, 1.89, 13.43], [0.0, 0.0, 13.6], [0.0, 3.79, 13.6], [-0.53, 13.26, 13.77], [-2.55, 9.47, 13.95], [1.6, 4.18, 14.7], [1.6, 7.19, 14.7], [-1.05, 10.98, 15.26], [-1.05, 7.97, 15.26], [0.09, 5.68, 16.02], [-3.17, 9.47, 16.2], [-2.64, 7.58, 16.36], [2.64, 3.79, 16.36], [3.17, 5.68, 16.53], [-0.09, 9.47, 16.71], [1.05, 4.18, 17.47], [1.05, 7.19, 17.47], [-1.6, 10.98, 18.02], [-1.6, 7.97, 18.02], [2.55, 5.68, 18.78], [0.53, 1.89, 18.96], [0.0, 0.0, 19.13], [0.0, 3.79, 19.13], [-0.53, 13.26, 19.29], [-2.55, 9.47, 19.48], [1.6, 4.18, 20.23], [1.6, 7.19, 20.23], [-1.1, 10.95, 20.7], [-1.08, 7.97, 20.75], [0.07, 5.78, 21.61], [-3.2, 9.52, 21.9], [-2.66, 7.52, 21.95], [2.65, 3.84, 21.88], [3.19, 5.7, 22.07], [-0.08, 9.5, 22.15], [1.05, 4.36, 23.2], [1.17, 7.43, 22.95], [-1.36, 10.99, 23.35], [-1.41, 7.92, 23.4], [2.7, 5.84, 24.37], [0.42, 2.09, 24.7], [-5.13, 7.69, 24.96], [-0.21, 3.84, 24.61], [-0.18, 13.31, 25.14], [-2.66, 9.56, 24.57], [-2.33, 11.6, 25.53], [1.12, 6.94, 25.42], [-1.74, 3.64, 7.22], [3.55, 7.73, 7.22], [-2.48, 5.69, 7.85], [0.56, 9.47, 7.83], [-0.12, 7.71, 8.19], [-0.12, 11.24, 8.19], [-0.32, 5.68, 8.18], [2.69, 9.48, 8.31], [1.57, 11.76, 9.15], [-3.72, 7.18, 9.15], [-1.01, 3.39, 9.85], [4.28, 7.97, 9.86], [0.15, 13.26, 10.47], [2.08, 9.47, 10.62], [2.63, 7.6, 10.82], [2.63, 11.35, 10.82], [-2.1, 5.68, 10.95], [-0.08, 1.89, 11.23], [1.07, 11.78, 11.96], [-4.22, 7.16, 11.96], [-1.6, 3.4, 12.49], [3.69, 7.97, 12.49], [-2.73, 5.68, 13.25], [0.53, 9.47, 13.43], [0.0, 7.58, 13.6], [0.0, 11.37, 13.6], [-0.53, 5.68, 13.77], [2.73, 9.47, 13.95], [1.6, 11.76, 14.7], [-3.69, 7.19, 14.7], [-1.05, 3.4, 15.26], [4.24, 7.97, 15.26], [0.09, 13.26, 16.02], [2.12, 9.47, 16.2], [2.64, 7.58, 16.36], [2.64, 11.37, 16.36], [-2.12, 5.68, 16.53], [-0.09, 1.89, 16.71], [1.05, 11.76, 17.47], [-4.24, 7.19, 17.47], [-1.6, 3.4, 18.02], [3.69, 7.97, 18.02], [-2.73, 5.68, 18.78], [0.53, 9.47, 18.96], [0.0, 7.58, 19.13], [0.0, 11.37, 19.13], [-0.53, 5.68, 19.29], [2.73, 9.47, 19.48], [1.6, 11.76, 20.23], [-3.69, 7.19, 20.23], [-1.0, 3.38, 20.8], [4.24, 7.95, 20.81], [0.13, 13.22, 21.54], [2.21, 9.45, 21.74], [2.63, 7.53, 21.79], [-2.6, 3.79, 21.89], [-2.11, 5.66, 22.14], [-0.19, 1.81, 22.35], [1.05, 11.62, 22.84], [-4.3, 7.24, 22.99], [-1.66, 3.23, 23.54], [3.8, 7.89, 23.94], [-3.19, 5.39, 24.43], [-0.46, 9.28, 25.35], [-0.69, 7.27, 25.05], [-0.41, 11.34, 25.12], [-1.1, 5.34, 25.22], [2.04, 9.1, 24.71], [1.48, 11.06, 25.41], [-3.17, 7.49, 25.41], [1.68, 10.92, 37.64], [-0.38, 11.33, 36.9], [0.79, 12.18, 35.2], [-1.26, 12.6, 34.35], [1.68, 10.91, 32.67], [-0.38, 11.33, 31.84], [0.8, 12.18, 30.15], [-1.27, 12.6, 29.35], [-0.1, 13.42, 27.56], [-0.38, 11.35, 27.12], [3.44, 8.39, 37.64], [1.38, 8.81, 36.9], [2.56, 9.65, 35.2], [0.5, 10.07, 34.35], [3.44, 8.39, 32.67], [1.38, 8.81, 31.84], [2.56, 9.65, 30.17], [0.51, 10.07, 29.34], [1.7, 10.95, 27.57], [1.52, 8.84, 27.09], [-0.08, 13.44, 37.64], [3.14, 6.28, 36.9], [4.32, 7.12, 35.2], [2.26, 7.55, 34.35], [-0.09, 13.44, 32.67], [3.15, 6.28, 31.84], [4.33, 7.11, 30.17], [2.26, 7.53, 29.38], [3.44, 8.38, 27.72], [3.15, 6.35, 27.04], [-0.67, 9.23, 37.64], [-2.73, 9.65, 36.9], [-1.55, 10.49, 35.2], [1.67, 3.34, 34.35], [-0.67, 9.23, 32.67], [-2.73, 9.65, 31.84], [-1.55, 10.49, 30.15], [1.67, 3.33, 29.35], [2.81, 4.16, 27.57], [-2.77, 9.62, 27.07], [1.09, 6.71, 37.64], [-0.97, 7.12, 36.9], [0.21, 7.97, 35.2], [-1.85, 8.39, 34.35], [1.09, 6.7, 32.67], [-0.96, 7.12, 31.84], [0.21, 7.96, 30.14], [-1.84, 8.39, 29.34], [-0.66, 9.25, 27.58], [-0.98, 7.19, 27.01], [2.85, 4.18, 37.64], [0.79, 4.6, 36.9], [1.97, 5.44, 35.2], [-0.09, 5.86, 34.35], [2.85, 4.18, 32.67], [0.8, 4.6, 31.84], [1.96, 5.44, 30.15], [-0.08, 5.86, 29.3], [1.13, 6.72, 27.53], [0.76, 4.49, 26.96], [-1.26, 5.02, 37.64], [-3.32, 5.44, 36.9], [-2.14, 6.28, 35.2], [-4.2, 6.7, 34.35], [-1.26, 5.02, 32.67], [-3.31, 5.44, 31.84], [-2.14, 6.28, 30.14], [-4.2, 6.71, 29.32], [-3.04, 7.54, 27.53], [-3.31, 5.44, 27.05], [0.5, 2.5, 37.64], [-1.55, 2.91, 36.9], [-0.38, 3.76, 35.2], [-2.44, 4.18, 34.35], [0.5, 2.49, 32.67], [-1.55, 2.91, 31.84], [-0.38, 3.76, 30.15], [-2.42, 4.18, 29.33], [-1.26, 5.04, 27.53], [-1.54, 2.87, 26.97], [-3.02, 7.55, 37.64], [0.21, 0.39, 36.9], [-3.9, 8.81, 35.2], [-0.67, 1.65, 34.35], [-3.02, 7.54, 32.67], [0.21, 0.39, 31.84], [-3.9, 8.8, 30.15], [-0.66, 1.66, 29.37], [0.48, 2.5, 27.61], [0.1, 0.38, 26.95]], "largest_force_eV_per_A": 0.022}, "notes_on_the_results": {"known_limit": "Against measurements of liquid metals on crystals with a gap, this method's works of separation did worse than predicting no change. They are those of ideal, clean faces, and can be many times the measured ones, above all on diamond, SiC and nitrides. Where our DFT code holds a lanthanide's 4f shell in the core, it uses pslibrary's PAW files with an added f projector. That projector was set by agreement with VASP, so a repeat in VASP isn't wholly independent. ", "warnings": ["The joined cell has rearranged, moving an atom of O in GdGaO₃ by 1.4 Å, and another search could end elsewhere."]}, "run_times": ["structure search with the learned potential PET-MAD and D3 (230 atoms): 477 s on 16 vCPUs (AMD EPYC).", "r²SCAN+rVV10 potentials and edges of a bulk crystal in our DFT code (20 atoms): 6 s on 16 vCPUs (AMD EPYC).", "HSE06 band edges of a bulk crystal in our DFT code (20 atoms): 21 s on 60 vCPUs (AMD EPYC).", "r²SCAN+rVV10 relaxation of a slab in our DFT code, 3 runs (140 to 230 atoms): 532 to 6,462 s each on 16 vCPUs (Intel Xeon).", "r²SCAN+rVV10 single point of a slab in our DFT code (230 atoms): 1,748 s on 60 vCPUs (Intel Xeon).", "r²SCAN+rVV10 single point of a slab in our DFT code (140 atoms): 774 s on 16 vCPUs (Intel Xeon).", "r²SCAN+rVV10 relaxation of a slab in our DFT code (90 atoms): 111 s on 16 vCPUs (Intel Xeon).", "r²SCAN+rVV10 single point of a slab in our DFT code (90 atoms): 136 s on 16 vCPUs (Intel Xeon)."]}